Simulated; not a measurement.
{"formula": "Fr2CrSe2", "space_group": "Ibam", "property": "magnetic ground state among collinear orders", "method": {"name": "r²SCAN+rVV10", "program": "dft", "known_error": "On insulators without a U in our tests, it told rightly whether a magnet has a net moment or is an antiferromagnet in 124 of 135, missed measured ordered moments by 0.4 μB on average, and gave an order to 9 of 22 that really have none."}, "notes": ["The moments are spins alone, and a site's is that within a sphere whose radius is about 0.4 of its atom's shortest bond.", "The values with spin–orbit coupling rest on a further run, with no atom moved and the spins started along c. All the others leave it out.", "Nearly all the compounds of Fr from which the hull is built are copies of like elements' compounds, so a missing competing phase is likelier than usual.", "Without a U, the gap in r²SCAN+rVV10 of a compound with moments on an open d shell can be several times too narrow."], "caution": "Some of these results are doubtful; see the notes after them.", "values": {"magnetic_order": "antiferromagnetic", "kind_of_order_is_decided_in_this_method": true, "net_moment_μB_per_formula_unit": 0.0, "site_moments_μB": {"Cr": [3.37, -3.37]}, "with_spin_orbit": {"sizes_of_spin_moments_μB": {"Cr": 3.37}}, "without_it_on_the_same_k_points": {"sizes_of_spin_moments_μB": {"Cr": 3.37}}, "list_of_orders": [{"order": "the ground state's order (spins opposed in all of the Cr–Cr pairs at 3.37 Å, none at 7.47 Å and all at 8.27 Å)", "energy_meV_per_magnetic_atom": -57}, {"order": "spins opposed in all of the Cr–Cr pairs at 3.37 Å, all at 7.47 Å and half at 8.27 Å", "energy_meV_per_magnetic_atom": -56}, {"order": "spins opposed in all of the Cr–Cr pairs at 3.37 Å, none at 7.47 Å and none at 8.27 Å", "energy_meV_per_magnetic_atom": -56}, {"order": "parallel spins", "energy_meV_per_magnetic_atom": 0}]}, "structure": {"cell": {"a": 7.405, "b": 14.822, "c": 6.746}, "sites": [["Fr", "8j", 0.1567, 0.3532, 0], ["Cr", "4a", 0, 0, 0.25], ["Se", "8j", 0.1484, 0.1039, 0]], "relaxed_in": "r²SCAN+rVV10", "starting_structure": "a guess, made by putting other elements into another crystal's structure, with its cell estimated from like compounds, by learned potentials and a fit to DFT's volumes"}, "ground_state": {"method": "r²SCAN+rVV10", "program": "dft", "energy_above_hull_meV_per_atom": 9}, "notes_on_the_results": {"notes": ["By their coarse meshes of k-points, the list's energies can be several meV off.", "Spins are opposed in all of the Cr–Cr pairs at 3.37 Å. The spins form alternating (011) layers, 3.1 Å apart.", "This is the lowest state found from eight collinear starts. The list's distances and energies, per Cr, are from rougher runs with fewer k-points, on the structure relaxed from parallel spins. With the two compared states relaxed and with the full k-points, this state lies 75 meV per Cr below parallel spins. The list leaves out further states, from +1.6 up. In the list, the state at 0 is a metal."]}}